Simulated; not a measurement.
{"material": "I4/mcm SrS₂(112) on R-3 Ba₂BiSbO₆(11-20)", "family": "junctions of semiconductors and insulators", "design": {"substrate": "Ba2BiSbO6", "film": "SrS2", "fit": 1}, "method": "One abrupt interface between two stoichiometric slabs in vacuum, at 0 K, with the film strained to the substrate. Indices are on the axes of each space group's standard setting. Each crystal was relaxed beforehand in r²SCAN+rVV10 in VASP. The learned potential PET-MAD ranked its faces and endings, and with D3 chose the arrangement, and but for magnetic metals and some other magnets set the film's thinning and inner displacements and each slab's far face, which DFT holds as they are. r²SCAN+rVV10 in our DFT code (PAW, 480 eV, dipole correction) relaxed up to 6 Å on each side of the interface, and the same atoms of each slab alone, for up to three pairs of endings. The values are those of the pair with the highest work of separation less the cost of its two cuts, which is the potential's less what the bare slabs gain in DFT. Band edges are those of the unstrained bulk crystals in HSE06, plus any spin–orbit shift from r²SCAN in VASP, lined up by the atoms' potentials in each slab's middle, and followed to the interface along any field there.", "check_against_measurements": {"summary": "The valence offsets were compared with published measurements on 103 pairs, whatever face was measured, and the conduction offsets on 40, many of them derived from measured gaps. They were 0.91 and 0.93 eV off (root mean square). Half of the valence offsets were within 0.38 eV, but 19 missed by over 1 eV, and the worst by 3.9 eV. Sorted afterwards, those with a face that is said to be made neutral by a partly filled plane, or with a warning of a field, did no better than predicting no change, and those with a gap of over 6 eV were about 1.2 eV off. The work and the dipole are unchecked. About a fifth of the library was added after this comparison: most of its magnets, ordered alloys and semimetals, every crystal of over 24 atoms, and those with Pr, Nd or a noble gas.", "properties": {"valence offset": {"bar": "missed, with a mean error in a change of 0.92 eV, against a bar of 0.35 and 1.76 for predicting no change", "least_change_taken_as_resolved": "0.95 eV"}, "conduction offset": {"bar": "missed, with a mean error in a change of 0.70 eV, against a bar of 0.35 and 1.42 for predicting no change", "least_change_taken_as_resolved": "0.95 eV"}}}, "warnings": ["Nothing tests how far the two crystals would react in time, or whether this interface could be grown. Other faces, endings or oxygen contents can give very different values."], "caution": "Some of these results are doubtful; see the notes after them.", "substrate": {"formula": "Ba2BiSbO6", "space_group": "R-3", "lattice_lengths_A": [6.066, 6.066, 14.669], "face": "(11-20)", "cells_in_the_ending": 1, "outer_planes_before_relaxing": "O₂, Ba₂BiSbO at 1.7 Å, O at 2.1 Å (the cut goes through a plane of O₃, and leaves it partly filled, with O₂)", "on_the_relaxed_bare_face": "each element's outermost atom lies at a depth of 0.0 Å for O, 0.8 Å for Bi, 1.1 Å for Ba and 1.3 Å for Sb", "hse06_gap_eV": 2.7, "r2scan_rvv10_gap_without_spin_orbit_coupling_eV": 2.34, "spin_orbit_coupling_included": true, "bare_ionisation_energy_eV": 5.76, "bare_electron_affinity_eV": 3.05}, "film": {"formula": "SrS2", "space_group": "I4/mcm", "lattice_lengths_A": [6.103, 6.103, 7.635], "face": "(112)", "cells_in_the_ending": 1, "outer_planes_before_relaxing": "S, Sr₂S₂ at 0.7 Å, S at 1.4 Å, S at 2.9 Å", "on_the_relaxed_bare_face": "each element's outermost atom lies at a depth of 0.0 Å for S and 0.7 Å for Sr", "note": "The lattice lengths are the unstrained crystal's, and the bare levels the strained film's.", "hse06_gap_eV": 2.38, "r2scan_rvv10_gap_without_spin_orbit_coupling_eV": 1.68, "spin_orbit_coupling_included": true, "bare_ionisation_energy_eV": 4.33, "bare_electron_affinity_eV": 1.95}, "fit": "1 cell of SrS₂(112) on 1 of Ba₂BiSbO₆(11-20), with [11-1] along [1-10-1], in 51.4 Å² and 102 atoms; the film is strained by +4.5% and −1.1% in the plane and −1.2% along its normal", "values": {"valence_offset_eV": 1.28, "conduction_offset_eV": 0.95, "work_of_separation_J_per_m2": 1.32, "shortest_distance_across_A": 2.54, "interface_dipole_eV": -0.15, "alignment": "staggered (type II), with the lower conduction edge in Ba₂BiSbO₆ and the higher valence edge in SrS₂"}, "standard_errors": {}, "definitions": {"valence_offset_eV": "The film's valence edge less the substrate's.", "conduction_offset_eV": "The film's conduction edge less the substrate's.", "work_of_separation_J_per_m2": "The energy to part the interface into two relaxed slabs, with the film still strained.", "shortest_distance_across_A": "The shortest distance between an atom of the substrate and one of the film.", "interface_dipole_eV": "How far joining raises the film's levels against the substrate's, from where a common vacuum level puts them."}, "search": ["the learned potential PET-MAD, with D3's dispersion, relaxed 32 placings of 2 pairs of endings, and has a work of separation of 1.35 J/m² for this one", "Ba₂BiSbO₆ ends, before relaxing and in one cell of its face, in O₂, Ba₂BiSbO at 1.7 Å, O at 2.1 Å (the cut goes through a plane of O₃, and leaves it partly filled, with O₂)", "SrS₂ ends, before relaxing and in one cell of its face, in S, Sr₂S₂ at 0.7 Å, S at 1.4 Å, S at 2.9 Å"], "other_endings": ["in the same DFT with Ba₂BiSbO₆ ending in O₂, Ba₂BiSbO at 1.4 Å, O at 1.8 Å, O₃ at 2.9 Å (the cut goes through a plane of O₄, and leaves it partly filled, with O₂), which ranks 0.11 J/m² behind: valence offset +1.70 eV, conduction offset +1.37 eV, dipole +0.36 eV and work of separation 1.14 J/m², with a bare ionisation energy of 5.67 eV for Ba₂BiSbO₆ and Sr–O nearest across (its joined cell's furthest atom, of O, moved 2.79 Å; less sure, for a rearranged joined cell)"], "bonding": "shortest distance across 2.54 Å (Sr–O, the film's atom first); contacts within 1.17 times their covalent radii and 0.7 Å of both atoms' shortest: Sr–O 9.7 per nm² at 2.54–2.92 Å, S–Sb 1.9 per nm² at 2.68 Å, S–Ba 5.8 per nm² at 3.29–3.47 Å", "structure": {"cell_A": [[6.014, 0.0, 0.0], [-0.103, 8.542, 0.0], [0.0, 0.0, 50.4]], "symbols": "O O O Ba Ba Bi Sb O O O O O O Ba Ba Bi Sb O O O O O O Ba Ba Bi Sb O O O O O O Ba Ba Bi Sb O O O O O O Ba Ba Bi Sb O O O O O O Ba Ba Bi Sb O O O S Sr Sr S S S S Sr Sr S S S S Sr Sr S S S S Sr Sr S S S S Sr Sr S S S S Sr Sr S S S S Sr Sr S S S", "substrate_atoms": 60, "positions_from_the_learned_potential_A": [[5.29, 4.3, 6.79], [1.67, 0.01, 6.86], [3.27, 2.02, 8.01], [0.33, 2.19, 7.86], [0.26, 6.42, 7.9], [3.45, 4.27, 7.65], [3.13, 0.03, 8.07], [3.19, 6.58, 8.11], [2.1, 0.08, 9.72], [4.43, 4.21, 9.56], [4.99, 0.06, 8.69], [1.36, 4.19, 9.6], [-0.06, 6.31, 10.73], [2.94, 6.3, 10.91], [3.0, 2.32, 10.92], [0.09, 0.0, 10.97], [5.95, 4.31, 10.93], [5.94, 2.33, 11.16], [4.42, 4.46, 12.2], [1.65, 8.32, 12.45], [1.21, 4.49, 12.49], [4.45, 8.35, 12.74], [3.0, 1.98, 13.7], [5.98, 2.13, 13.99], [-0.07, 6.41, 13.99], [2.96, 4.27, 13.99], [3.01, 0.0, 13.99], [2.91, 6.56, 14.27], [1.46, 0.19, 15.24], [4.71, 4.05, 15.48], [4.26, 0.22, 15.52], [1.5, 4.08, 15.77], [-0.06, 6.25, 16.73], [2.92, 6.4, 17.02], [2.99, 2.14, 17.02], [6.01, 0.0, 17.02], [5.96, 4.27, 17.02], [5.97, 2.29, 17.31], [4.42, 4.46, 18.27], [1.65, 8.32, 18.52], [1.21, 4.49, 18.56], [4.45, 8.35, 18.8], [3.08, 1.96, 19.85], [5.97, 2.08, 20.1], [5.93, 6.44, 20.09], [2.96, 4.27, 20.01], [2.93, 8.51, 20.04], [2.93, 6.53, 20.27], [1.6, 0.14, 21.36], [4.69, 4.14, 21.47], [4.44, 0.1, 21.56], [1.43, 4.04, 21.97], [-0.04, 6.25, 22.8], [2.76, 6.43, 22.95], [2.88, 2.04, 22.89], [5.77, 8.52, 23.32], [5.81, 4.27, 23.11], [5.57, 2.3, 23.36], [4.31, 4.53, 24.33], [4.07, 8.39, 24.52], [4.28, 4.3, 43.61], [2.31, 6.4, 42.85], [2.33, 2.19, 42.85], [5.22, 7.52, 42.95], [5.29, 1.09, 42.95], [-0.05, 4.3, 42.34], [1.84, 0.02, 40.81], [5.6, 2.16, 40.14], [5.55, 6.43, 40.14], [2.56, 3.24, 40.11], [2.54, 5.35, 40.11], [3.46, 0.02, 39.44], [5.11, 4.29, 37.97], [2.89, 6.42, 37.3], [2.94, 2.15, 37.3], [5.88, 7.5, 37.3], [5.97, 1.08, 37.3], [0.73, 4.29, 36.63], [2.52, 0.02, 35.15], [0.3, 2.15, 34.47], [0.25, 6.43, 34.48], [3.29, 3.23, 34.48], [3.28, 5.35, 34.47], [4.15, 0.02, 33.81], [5.84, 4.29, 32.32], [3.63, 6.42, 31.65], [3.68, 2.15, 31.66], [0.6, 7.5, 31.66], [0.69, 1.08, 31.65], [1.46, 4.29, 30.98], [3.27, 0.01, 29.52], [1.04, 2.12, 28.82], [0.95, 6.44, 28.84], [3.97, 3.21, 28.81], [3.92, 5.32, 28.86], [4.9, 0.02, 28.18], [0.35, 4.26, 26.83], [4.3, 6.4, 26.06], [4.5, 2.1, 25.89], [1.32, 7.46, 25.97], [1.48, 1.03, 25.96], [1.59, 4.26, 25.16]], "relaxed_positions_A": [[5.29, 4.3, 6.79], [1.67, 0.01, 6.86], [3.27, 2.02, 8.01], [0.33, 2.19, 7.86], [0.26, 6.42, 7.9], [3.45, 4.27, 7.65], [3.13, 0.03, 8.07], [3.19, 6.58, 8.11], [2.1, 0.08, 9.72], [4.43, 4.21, 9.56], [4.99, 0.06, 8.69], [1.36, 4.19, 9.6], [-0.06, 6.31, 10.73], [2.94, 6.3, 10.91], [3.0, 2.32, 10.92], [0.09, 0.0, 10.97], [5.95, 4.31, 10.93], [5.94, 2.33, 11.16], [4.42, 4.46, 12.2], [1.65, 8.32, 12.45], [1.21, 4.49, 12.49], [4.45, 8.35, 12.74], [3.0, 1.98, 13.7], [5.98, 2.13, 13.99], [-0.07, 6.41, 13.99], [2.96, 4.27, 13.99], [3.01, 0.0, 13.99], [2.91, 6.56, 14.27], [1.46, 0.19, 15.24], [4.71, 4.05, 15.48], [4.26, 0.22, 15.52], [1.5, 4.08, 15.77], [-0.06, 6.25, 16.73], [2.92, 6.4, 17.02], [2.99, 2.14, 17.02], [6.01, 0.0, 17.02], [5.96, 4.27, 17.02], [5.97, 2.29, 17.31], [4.42, 4.46, 18.27], [1.65, 8.32, 18.52], [1.21, 4.49, 18.56], [4.45, 8.35, 18.8], [3.08, 1.95, 19.85], [5.97, 2.07, 20.12], [5.94, 6.44, 20.1], [2.96, 4.26, 20.02], [2.94, 8.51, 20.05], [2.93, 6.52, 20.26], [1.6, 0.13, 21.35], [4.69, 4.16, 21.44], [4.44, 0.08, 21.56], [1.43, 4.06, 21.96], [-0.09, 6.25, 22.8], [2.77, 6.44, 22.95], [2.86, 2.05, 22.92], [5.78, 8.52, 23.31], [5.8, 4.27, 23.09], [5.57, 2.29, 23.28], [4.29, 4.5, 24.29], [4.1, 8.4, 24.51], [4.3, 4.3, 43.6], [2.33, 6.4, 42.84], [2.35, 2.19, 42.85], [5.24, 7.52, 42.95], [5.31, 1.09, 42.95], [-0.03, 4.3, 42.33], [1.86, 0.02, 40.8], [5.62, 2.16, 40.13], [5.57, 6.43, 40.14], [2.58, 3.24, 40.11], [2.56, 5.35, 40.1], [3.48, 0.02, 39.43], [5.13, 4.29, 37.97], [2.91, 6.42, 37.29], [2.96, 2.15, 37.3], [5.9, 7.5, 37.3], [5.99, 1.08, 37.29], [0.75, 4.29, 36.62], [2.54, 0.02, 35.14], [0.32, 2.15, 34.47], [0.27, 6.42, 34.47], [3.31, 3.23, 34.47], [3.3, 5.35, 34.47], [4.17, 0.02, 33.8], [5.86, 4.29, 32.32], [3.65, 6.42, 31.64], [3.7, 2.15, 31.65], [0.62, 7.5, 31.65], [0.71, 1.08, 31.64], [1.48, 4.29, 30.98], [3.29, 0.0, 29.5], [1.07, 2.12, 28.82], [0.97, 6.43, 28.84], [3.99, 3.2, 28.8], [3.94, 5.32, 28.85], [4.93, 0.01, 28.16], [0.37, 4.26, 26.81], [4.33, 6.39, 26.05], [4.53, 2.08, 25.91], [1.35, 7.46, 25.95], [1.5, 1.04, 25.94], [1.55, 4.27, 25.11]], "largest_force_eV_per_A": 0.012}, "notes_on_the_results": {"known_limit": "Our DFT code often warns that a k-mesh, which is shifted off Γ, lacks the crystal's symmetry. For 107 bulk crystals with that warning, the HSE06 gaps were within 0.1 eV of VASP's. Its effect on the slabs is untested. Ba₂BiSbO₆'s gap here, which adds spin–orbit shifts from r²SCAN in VASP to HSE06's edges at a set of k-points, is probably wider than HSE06's own. ", "warnings": ["Ba₂BiSbO₆'s bare levels, and so the dipole, are those of its partly filled plane, and may be far from a real surface's. So may the line-up, where the crystals hardly bond.", "The joined cell has rearranged, moving an atom of O in Ba₂BiSbO₆ by 2.9 Å, and another search could end elsewhere."]}, "run_times": ["structure search with the learned potential PET-MAD and D3 (102 atoms): 229 s on 16 vCPUs (Intel Xeon).", "r²SCAN+rVV10 potentials and edges of a bulk crystal in our DFT code, 2 runs (6 to 10 atoms): 5 s each on 16 vCPUs (AMD EPYC).", "HSE06 band edges of a bulk crystal in our DFT code, 2 runs (6 to 10 atoms): 10 to 11 s each on 16 vCPUs (AMD EPYC, Intel Xeon).", "r²SCAN+rVV10 relaxation of a slab in our DFT code, 5 runs (42 to 102 atoms): 50 to 537 s each on 16 vCPUs (AMD EPYC, Intel Xeon).", "r²SCAN+rVV10 single point of a slab in our DFT code, 5 runs (42 to 102 atoms): 29 to 172 s each on 16 vCPUs (Intel Xeon)."]}